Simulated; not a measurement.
{"formula": "Rb2HfSeS2", "space_group": "Cmcm", "property": "effective masses", "method": {"name": "r²SCAN+rVV10 without spin–orbit coupling or phonons, as the bare bands' conductivity masses, averaged over each edge's carriers at 300 K", "program": "The DFT code and BoltzTraP2 26.3.1", "known_error": "In our tests against HSE06 with spin–orbit coupling, r²SCAN's mean masses were 8% off for the electrons of 12 semiconductors and 13% off for the holes of nine, which were mostly too light."}, "notes": ["A carrier's mass is the harmonic mean over directions.", "The distance to the next band is the least at one k-point, among the states within 0.1 eV of the edge.", "Coordinates of k are in the reciprocal axes of the conventional cell.", "The remaining notes are on the crystal's structure and ground state.", "The gap in r²SCAN+rVV10 is typically 20 to 30% too narrow, by our tests."], "structure": {"cell": {"a": 12.067, "b": 9.064, "c": 6.763}, "sites": [["Rb", "8g", 0.1593, 0.1705, 0.25], ["Hf", "4c", 0, 0.5795, 0.25], ["Se", "4c", 0, 0.8516, 0.25], ["S", "8e", 0.3595, 0, 0]], "relaxed_in": "r²SCAN+rVV10", "starting_structure": "a guess, made by putting other elements into another crystal's structure, and relaxing or resizing it with learned potentials"}, "values": {"electron_mass_mₑ": 0.7, "electron_masses_by_direction_mₑ": {"along c": 0.27, "along a": 2.1, "along b": 7.6}, "electron_density_of_states_mass_mₑ": 1.4, "effective_density_of_conduction_states_at_300_K_per_cm3": 4e+19, "conduction_bottom_at": "zone-boundary point k = (1, 0, 0)", "distance_to_the_next_conduction_band_eV": 1.0, "hole_mass_mₑ": 0.93, "hole_masses_by_direction_mₑ": {"along c": 0.61, "along b": 0.67, "along a": 14}, "hole_density_of_states_mass_mₑ": 1.5, "effective_density_of_valence_states_at_300_K_per_cm3": 4.7e+19, "valence_top_at": "zone-boundary point k = (1, 0, 0)", "distance_to_the_next_valence_band_eV": 0.26}, "ground_state": {"method": "r²SCAN+rVV10", "program": "dft", "energy_above_hull_meV_per_atom": 0, "magnetic_order": "none"}, "notes_on_the_results": {"notes": ["The remaining notes are on the crystal's structure and ground state.", "The crystal's relaxation began in space group C2/c with 12 atoms in the primitive cell, and ended within 0.03 Å of the higher symmetry of space group Cmcm."]}, "run_times": {"this_property": ["r²SCAN+rVV10 single point with band energies, 6 runs (12 atoms, 36 k-points): from 9 s (bands at 32 k-points) to 21 s (bands at 320 k-points) on 16 vCPUs, summing to 81 s.", "BoltzTraP2, band interpolation and Boltzmann transport (12 atoms, 5 bands, 432 irreducible k-points): 17 s on 4 vCPUs (AMD EPYC).", "Together these used 23 vCPU-minutes."]}}